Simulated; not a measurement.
{"formula": "V6InGa", "space_group": "Pm-3", "property": "plasma frequency and Fermi velocity", "method": {"name": "r²SCAN", "program": "The DFT code and BoltzTraP2 26.3.1", "known_error": "In our tests on 28 metals, its plasma frequencies missed the measured ones by 13% in the median and were mostly too high, most of all in the magnets Fe and FeSn, at 1.7 and 2.6 times the measured."}, "notes": ["BoltzTraP2 interpolated the bands from 742 irreducible k-points. The sums over the Fermi surface are at 300 K, without spin–orbit coupling, averaged over magnetic domains. The plasma frequency is Drude's, unscreened. All electrons are taken to have one mean free path λ, which isn't calculated. Correlations that make electrons heavier are left out.", "These are the figures of the magnetic order that is given, and can change much with that order.", "The remaining notes are on the crystal's structure and ground state.", "r²SCAN can give a metal moments that are too large, or that the real one lacks, and can choose the wrong order."], "caution": "The crystal's structure or ground state is in some doubt; see the notes after the results.", "values": {"plasma_frequency_eV": 1.57, "rms_fermi_velocity_1e5_m_per_s": 1.56, "resistivity_times_mean_free_path_1e-16_ohm_m2": 34.6}, "structure": {"cell": {"a": 4.932}, "sites": [["V", "6f", 0.2573, 0, 0.5], ["In", "1a", 0, 0, 0], ["Ga", "1b", 0.5, 0.5, 0.5]], "relaxed_in": "r²SCAN", "starting_structure": "a guess, made by putting other elements into another crystal's structure, and relaxing or resizing it with learned potentials"}, "ground_state": {"method": "r²SCAN", "program": "dft", "energy_above_hull_meV_per_atom": 65, "magnetic_order": "antiferromagnetic"}, "notes_on_the_results": {"notes": ["On their own k-mesh, these sums have 0.58 states per eV and atom at the Fermi level.", "The remaining notes are on the crystal's structure and ground state.", "In its magnetic order, a distortion strains the crystal by up to 0.9% and shifts atoms by up to 0.05 Å, which is averaged out in the structure that is given."]}, "run_times": {"this_property": ["r²SCAN single point with band energies, 5 runs (8 atoms, 686 k-points, spin-polarised): from 13 s (bands at 112 k-points) to 63 s (bands at 320 k-points) on 16 vCPUs, summing to 3.0 min.", "BoltzTraP2, band interpolation and Boltzmann transport, 3 runs (8 atoms, 14 bands): from 4 s (112 irreducible k-points) to 7 s (742 irreducible k-points) on 4 vCPUs, summing to 16 s.", "Together these used 50 vCPU-minutes."]}}